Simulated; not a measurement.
{"formula": "MnNbTe5", "space_group": "Cmcm", "property": "orbital make-up of the electronic states", "method": {"name": "r²SCAN+rVV10, with Löwdin's projections of the states", "program": "our DFT code", "known_error": "In our tests on 61 crystals, our DFT code and VASP agreed within 0.05 eV on a centre and 1 point on a share nine times in ten, but another choice of orbitals often changes a share by 10 to 60% of itself, and typically moves a centre by 0.1 eV, or by 0.3 for an early metal's d and 0.7 for a metal's p."}, "notes": ["Our DFT code projects the states on free atoms' orbitals, made orthogonal by Löwdin's method, and our own script averages over energy, so counts and shares are approximate.", "A shell's centre is the mean energy of the middle 80% of its filled states, over all its element's atoms, and its marks are the means around their 10% and 90% points. Its count includes its share of the bonds, so a formally empty shell has one too.", "Energies are from the Fermi level, and states are counted down to −12 eV, or −17 for Nb 4d, Te 5s and Te 5p. A shell may have gaps between its marks, so its centre is a mean and needn't be a level. Weight in a distant band can pull a mark far out, and the centre too.", "Densities of states are of both spins, and are converged to about 5%, except beside narrow peaks and in dips. Those at the Fermi level are averaged over about 0.1 eV, so beside a steep edge they take in its tail.", "The rest of the states lies in shells that aren't named, such as most elements' outer s, or in no orbital, as between the atoms. Most metals' empty p shells aren't projected on, so their neighbours' counts and shares take in part of that weight.", "These states are calculated without spin–orbit coupling, which would split Te 5p.", "The remaining notes are on the crystal's structure and ground state.", "A non-collinear magnetic order, of which none was calculated, may be lower.", "r²SCAN+rVV10 can give a metal moments that are too large, or that the real one lacks, and can choose the wrong order."], "caution": "The crystal's structure or ground state is in some doubt; see the notes after the results.", "structure": {"cell": {"a": 3.707, "b": 13.635, "c": 15.464}, "sites": [["Mn", "4a", 0, 0, 0], ["Nb", "4c", 0, 0.4883, 0.25], ["Te", "4c", 0, 0.8317, 0.25], ["Te", "8f", 0, 0.1013, 0.1476], ["Te", "8f", 0, 0.386, 0.0785]], "relaxed_in": "r²SCAN+rVV10", "starting_structure": "a guess, made by putting other elements into another crystal's structure, and relaxing or resizing it with learned potentials"}, "values": {"filled_shells": {"Mn 3d": {"electrons_per_atom": 5.5, "centre_eV": -3.32, "lower_mark_eV": -4.7, "upper_mark_eV": -1.6}, "Nb 4d": {"electrons_per_atom": 4.3, "centre_eV": -2.74, "lower_mark_eV": null, "upper_mark_eV": -1.0}, "Te 5s": {"electrons_per_atom": 1.9, "centre_eV": -11.38, "lower_mark_eV": -12.6, "upper_mark_eV": -7.5}, "Te 5p": {"electrons_per_atom": 4.2, "centre_eV": -3.02, "lower_mark_eV": -5.3, "upper_mark_eV": -0.9}}, "states_at_the_fermi_level_per_eV_per_atom": 0.22, "mean_states_per_eV_per_atom_in_ranges_from_the_fermi_level": {"−1.5 to 0 eV": 0.56, "−0.3 to 0 eV": 0.25, "0 to 0.3 eV": 0.23, "0 to 1.5 eV": 0.56}, "shares_at_the_fermi_level_percent": {"Te 5p": 67, "Nb 4d": 15, "Mn 3d": 11, "Te 5s": 3, "the rest": 5}, "states_at_the_fermi_level_per_eV_per_atom_of_its_element": {"Mn 3d": 0.17, "Nb 4d": 0.24, "Te 5s": 0.008, "Te 5p": 0.21}}, "ground_state": {"method": "r²SCAN+rVV10", "program": "our DFT code", "energy_above_hull_meV_per_atom": 30, "magnetic_order": "antiferromagnetic"}, "notes_on_the_results": {"notes": ["Part of Nb 4d lies far down, among the s bands, which pull its lower mark down to −7.6 eV, so that isn't given as a value.", "Within 1.5 eV of the Fermi level the density of states, per eV and atom and averaged over about 0.1 eV, is highest (0.98) at the upper end of that range. Within 1.5 eV of the Fermi level it is lowest (0.22) at +0.10 eV.", "The remaining notes are on the crystal's structure and ground state.", "Another structure of this formula, one built by analogy with a form of CrNbSe₅, in space group P2_1/m, lies 17 meV per atom below the crystal."]}, "run_times": {"this_property": ["Our DFT code, r²SCAN+rVV10 single point with density of states (28 atoms, 90 k-points, 450-point k-mesh for the density of states, spin-polarised): 10 min on 16 vCPUs (Intel Xeon)."]}}